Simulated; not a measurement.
{"formula": "SnTaV3O12", "space_group": "R3c", "property": "infrared spectrum", "method": {"name": "r²SCAN, from the harmonic vibrations at Γ and the Born charges", "program": "dft", "known_error": "In our tests of r²SCAN on 200 measured infrared and Raman lines of 41 crystals, half of the frequencies were within 1.6% and nine in ten within 7%, soft ones worst, but no intensity was compared with a measurement."}, "notes": ["By symmetry, the optical modes are 16A1 + 33E, seen in both Raman and infrared spectra; and 17A2, seen in neither.", "Only a few kinds of bond are examined in naming a mode's motion, so it may also stretch others.", "The lines are at their harmonic, transverse frequencies. Stability away from Γ wasn't calculated. Intensities are areas, averaged over directions and for a mole of the formula as it's written. A relative one has the largest as 100, and is null where symmetry forbids the line. Brackets give the direction of the field that is absorbed. Only the main shares of the kinetic energy are given.", "The values leave out spin–orbit coupling.", "The remaining notes are on the crystal's structure and ground state.", "In our tests on thirteen oxides of pentavalent V, the gap in r²SCAN was from 13% narrower than the measured one to 30% wider, and more often wider."], "caution": "Some of these results are doubtful; see the notes after them.", "values": {"infrared_active_lines": 49, "strongest_line_cm-1": 695, "its_intensity_km_per_mol": 6523, "total_intensity_km_per_mol": 28646, "highest_polar_longitudinal_frequency_cm-1": 1054, "lines": [{"frequency_cm-1": 16, "symmetry": "A2", "relative_intensity": null, "raman_active": false, "kinetic_energy": "O 96%", "motion": "turns VO₄ groups"}, {"frequency_cm-1": 18, "symmetry": "E (⊥ c)", "relative_intensity": 0, "raman_active": true, "kinetic_energy": "O 81%", "motion": "turns VO₄ groups"}, {"frequency_cm-1": 87, "symmetry": "A1 (∥ c)", "relative_intensity": 0, "raman_active": true, "kinetic_energy": "Ta 34%, O 32%, Sn 28%"}, {"frequency_cm-1": 89, "symmetry": "E (⊥ c)", "relative_intensity": 0, "raman_active": true, "kinetic_energy": "O 80%", "motion": "turns VO₄ groups"}, {"frequency_cm-1": 99, "symmetry": "E (⊥ c)", "relative_intensity": 0, "raman_active": true, "kinetic_energy": "O 65%, V 18%"}, {"frequency_cm-1": 105, "symmetry": "E (⊥ c)", "relative_intensity": 2, "raman_active": true, "kinetic_energy": "O 37%, Ta 32%, V 15%"}, {"frequency_cm-1": 107, "symmetry": "A1 (∥ c)", "relative_intensity": 3, "raman_active": true, "kinetic_energy": "O 64%, V 27%", "motion": "shifts VO₄ groups"}, {"frequency_cm-1": 112, "symmetry": "A2", "relative_intensity": null, "raman_active": false, "kinetic_energy": "Ta 38%, V 26%, O 25%"}, {"frequency_cm-1": 119, "symmetry": "E (⊥ c)", "relative_intensity": 2, "raman_active": true, "kinetic_energy": "O 43%, Ta 30%, V 25%"}, {"frequency_cm-1": 127, "symmetry": "A1 (∥ c)", "relative_intensity": 0, "raman_active": true, "kinetic_energy": "O 72%, V 19%"}, {"frequency_cm-1": 135, "symmetry": "E (⊥ c)", "relative_intensity": 0, "raman_active": true, "kinetic_energy": "O 39%, V 27%, Sn 27%"}, {"frequency_cm-1": 138, "symmetry": "A1 (∥ c)", "relative_intensity": 1, "raman_active": true, "kinetic_energy": "O 92%", "motion": "turns VO₄ groups"}, {"frequency_cm-1": 144, "symmetry": "A2", "relative_intensity": null, "raman_active": false, "kinetic_energy": "O 68%, Sn 18%", "motion": "turns VO₄ groups"}, {"frequency_cm-1": 156, "symmetry": "E (⊥ c)", "relative_intensity": 14, "raman_active": true, "kinetic_energy": "O 76%", "motion": "turns VO₄ groups"}, {"frequency_cm-1": 161, "symmetry": "A2", "relative_intensity": null, "raman_active": false, "kinetic_energy": "O 81%, V 16%"}, {"frequency_cm-1": 171, "symmetry": "E (⊥ c)", "relative_intensity": 0, "raman_active": true, "kinetic_energy": "O 57%, Sn 17%, V 16%"}, {"frequency_cm-1": 195, "symmetry": "A2", "relative_intensity": null, "raman_active": false, "kinetic_energy": "O 48%, Ta 33%"}, {"frequency_cm-1": 197, "symmetry": "E (⊥ c)", "relative_intensity": 3, "raman_active": true, "kinetic_energy": "O 56%, Ta 19%, Sn 18%"}, {"frequency_cm-1": 199, "symmetry": "A2", "relative_intensity": null, "raman_active": false, "kinetic_energy": "O 52%, Sn 32%"}, {"frequency_cm-1": 201, "symmetry": "A1 (∥ c)", "relative_intensity": 11, "raman_active": true, "kinetic_energy": "O 74%"}, {"frequency_cm-1": 219, "symmetry": "E (⊥ c)", "relative_intensity": 4, "raman_active": true, "kinetic_energy": "O 86%", "motion": "turns VO₄ groups"}, {"frequency_cm-1": 228, "symmetry": "E (⊥ c)", "relative_intensity": 0, "raman_active": true, "kinetic_energy": "O 62%, Sn 23%"}, {"frequency_cm-1": 236, "symmetry": "A2", "relative_intensity": null, "raman_active": false, "kinetic_energy": "O 82%"}, {"frequency_cm-1": 257, "symmetry": "E (⊥ c)", "relative_intensity": 0, "raman_active": true, "kinetic_energy": "O 89%"}, {"frequency_cm-1": 263, "symmetry": "A1 (∥ c)", "relative_intensity": 1, "raman_active": true, "kinetic_energy": "O 89%"}, {"frequency_cm-1": 274, "symmetry": "E (⊥ c)", "relative_intensity": 24, "raman_active": true, "kinetic_energy": "O 84%"}, {"frequency_cm-1": 280, "symmetry": "E (⊥ c)", "relative_intensity": 7, "raman_active": true, "kinetic_energy": "O 94%"}, {"frequency_cm-1": 298, "symmetry": "A1 (∥ c)", "relative_intensity": 6, "raman_active": true, "kinetic_energy": "O 86%", "motion": "bends VO₄ groups"}, {"frequency_cm-1": 305, "symmetry": "E (⊥ c)", "relative_intensity": 2, "raman_active": true, "kinetic_energy": "O 82%, V 18%", "motion": "bends VO₄ groups"}, {"frequency_cm-1": 308, "symmetry": "A2", "relative_intensity": null, "raman_active": false, "kinetic_energy": "O 93%"}, {"frequency_cm-1": 320, "symmetry": "E (⊥ c)", "relative_intensity": 0, "raman_active": true, "kinetic_energy": "O 79%, V 18%", "motion": "bends VO₄ groups"}, {"frequency_cm-1": 325, "symmetry": "E (⊥ c)", "relative_intensity": 1, "raman_active": true, "kinetic_energy": "O 88%", "motion": "bends VO₄ groups"}, {"frequency_cm-1": 335, "symmetry": "E (⊥ c)", "relative_intensity": 0, "raman_active": true, "kinetic_energy": "O 83%", "motion": "bends VO₄ groups"}, {"frequency_cm-1": 337, "symmetry": "E (⊥ c)", "relative_intensity": 1, "raman_active": true, "kinetic_energy": "O 81%, V 16%", "motion": "bends VO₄ groups"}, {"frequency_cm-1": 338, "symmetry": "A1 (∥ c)", "relative_intensity": 0, "raman_active": true, "kinetic_energy": "O 80%, V 19%", "motion": "bends VO₄ groups"}, {"frequency_cm-1": 354, "symmetry": "A2", "relative_intensity": null, "raman_active": false, "kinetic_energy": "O 81%", "motion": "bends VO₄ groups"}, {"frequency_cm-1": 361, "symmetry": "E (⊥ c)", "relative_intensity": 0, "raman_active": true, "kinetic_energy": "O 87%", "motion": "bends VO₄ groups"}, {"frequency_cm-1": 366, "symmetry": "A2", "relative_intensity": null, "raman_active": false, "kinetic_energy": "O 61%, V 36%", "motion": "bends VO₄ groups"}, {"frequency_cm-1": 368, "symmetry": "A1 (∥ c)", "relative_intensity": 0, "raman_active": true, "kinetic_energy": "O 87%", "motion": "bends VO₄ groups"}, {"frequency_cm-1": 372, "symmetry": "A1 (∥ c)", "relative_intensity": 6, "raman_active": true, "kinetic_energy": "O 65%, V 27%"}, {"frequency_cm-1": 378, "symmetry": "E (⊥ c)", "relative_intensity": 1, "raman_active": true, "kinetic_energy": "O 51%, V 39%", "motion": "bends VO₄ groups"}, {"frequency_cm-1": 386, "symmetry": "A2", "relative_intensity": null, "raman_active": false, "kinetic_energy": "O 66%, V 32%", "motion": "bends VO₄ groups"}, {"frequency_cm-1": 390, "symmetry": "A1 (∥ c)", "relative_intensity": 0, "raman_active": true, "kinetic_energy": "O 53%, V 25%, Sn 22%"}, {"frequency_cm-1": 393, "symmetry": "E (⊥ c)", "relative_intensity": 3, "raman_active": true, "kinetic_energy": "O 69%, V 23%", "motion": "bends VO₄ groups"}, {"frequency_cm-1": 402, "symmetry": "E (⊥ c)", "relative_intensity": 0, "raman_active": true, "kinetic_energy": "O 58%, V 31%", "motion": "bends VO₄ groups"}, {"frequency_cm-1": 418, "symmetry": "A2", "relative_intensity": null, "raman_active": false, "kinetic_energy": "V 51%, O 47%", "motion": "bends VO₄ groups"}, {"frequency_cm-1": 431, "symmetry": "E (⊥ c)", "relative_intensity": 0, "raman_active": true, "kinetic_energy": "O 67%, V 29%", "motion": "bends VO₄ groups"}, {"frequency_cm-1": 455, "symmetry": "A2", "relative_intensity": null, "raman_active": false, "kinetic_energy": "O 68%, V 23%", "motion": "bends VO₄ groups"}, {"frequency_cm-1": 461, "symmetry": "A1 (∥ c)", "relative_intensity": 4, "raman_active": true, "kinetic_energy": "O 56%, V 44%", "motion": "bends VO₄ groups"}, {"frequency_cm-1": 461, "symmetry": "E (⊥ c)", "relative_intensity": 0, "raman_active": true, "kinetic_energy": "O 62%, V 31%", "motion": "bends VO₄ groups"}, {"frequency_cm-1": 695, "symmetry": "E (⊥ c)", "relative_intensity": 100, "raman_active": true, "kinetic_energy": "O 66%, V 33%", "motion": "stretches V–O antisymmetrically"}, {"frequency_cm-1": 715, "symmetry": "E (⊥ c)", "relative_intensity": 40, "raman_active": true, "kinetic_energy": "O 74%, V 25%", "motion": "stretches V–O antisymmetrically"}, {"frequency_cm-1": 718, "symmetry": "A1 (∥ c)", "relative_intensity": 63, "raman_active": true, "kinetic_energy": "O 65%, V 34%", "motion": "stretches V–O antisymmetrically"}, {"frequency_cm-1": 768, "symmetry": "E (⊥ c)", "relative_intensity": 23, "raman_active": true, "kinetic_energy": "O 68%, V 32%", "motion": "stretches V–O antisymmetrically"}, {"frequency_cm-1": 807, "symmetry": "A2", "relative_intensity": null, "raman_active": false, "kinetic_energy": "O 72%, V 28%", "motion": "stretches V–O antisymmetrically"}, {"frequency_cm-1": 820, "symmetry": "E (⊥ c)", "relative_intensity": 4, "raman_active": true, "kinetic_energy": "O 68%, V 32%", "motion": "stretches V–O antisymmetrically"}, {"frequency_cm-1": 829, "symmetry": "E (⊥ c)", "relative_intensity": 13, "raman_active": true, "kinetic_energy": "O 71%, V 28%", "motion": "stretches V–O antisymmetrically"}, {"frequency_cm-1": 892, "symmetry": "A1 (∥ c)", "relative_intensity": 34, "raman_active": true, "kinetic_energy": "O 72%, V 28%", "motion": "stretches V–O antisymmetrically"}, {"frequency_cm-1": 895, "symmetry": "E (⊥ c)", "relative_intensity": 57, "raman_active": true, "kinetic_energy": "O 72%, V 28%", "motion": "stretches V–O antisymmetrically"}, {"frequency_cm-1": 968, "symmetry": "E (⊥ c)", "relative_intensity": 0, "raman_active": true, "kinetic_energy": "O 97%", "motion": "stretches V–O symmetrically"}, {"frequency_cm-1": 980, "symmetry": "E (⊥ c)", "relative_intensity": 1, "raman_active": true, "kinetic_energy": "O 98%", "motion": "stretches V–O symmetrically"}, {"frequency_cm-1": 980, "symmetry": "A2", "relative_intensity": null, "raman_active": false, "kinetic_energy": "O 96%", "motion": "stretches V–O symmetrically"}, {"frequency_cm-1": 1012, "symmetry": "A1 (∥ c)", "relative_intensity": 0, "raman_active": true, "kinetic_energy": "O 99%", "motion": "stretches V–O symmetrically"}, {"frequency_cm-1": 1041, "symmetry": "A1 (∥ c)", "relative_intensity": 2, "raman_active": true, "kinetic_energy": "O 83%, V 17%", "motion": "stretches V–O antisymmetrically"}, {"frequency_cm-1": 1053, "symmetry": "A2", "relative_intensity": null, "raman_active": false, "kinetic_energy": "O 84%, V 16%", "motion": "stretches V–O antisymmetrically"}, {"frequency_cm-1": 1056, "symmetry": "A2", "relative_intensity": null, "raman_active": false, "kinetic_energy": "O 79%, V 21%", "motion": "stretches V–O antisymmetrically"}]}, "structure": {"cell": {"a": 9.192, "c": 23.598}, "sites": [["Sn", "6a", 0, 0, 0.0003], ["Ta", "6a", 0, 0, 0.2175], ["V", "18b", 0.0515, 0.3867, 0.2743], ["O", "18b", 0.032, 0.1904, 0.2616], ["O", "18b", 0.0389, 0.1976, 0.5501], ["O", "18b", 0.171, 0.473, 0.6177], ["O", "18b", 0.1777, 0.4791, 0.3315]], "relaxed_in": "r²SCAN", "starting_structure": "a guess, made by putting other elements into another crystal's structure, and relaxing or resizing it with learned potentials"}, "ground_state": {"method": "r²SCAN", "program": "dft", "energy_above_hull_meV_per_atom": 0, "magnetic_order": "none"}, "notes_on_the_results": {"notes": ["The Born charges, as means over directions and each element's atoms, are 5.87 for Sn, 9.06 for Ta, 4.39 for V and −2.34 for O. A line's dipole needn't follow from the mean Born charges, since their principal values run from 3.16 to 5.72 for V and from −7.03 to −0.78 for O.", "The lowest vibration at Γ, at 16 cm⁻¹, is too near zero to tell whether the crystal would distort."]}, "run_times": {"this_property": ["r²SCAN DFPT Γ-point phonons, permittivity and Born charges with their ground state (34 atoms, 16 k-points, further k-points of its own for the field's response): 1.8 min on 16 vCPUs (Intel Xeon)."]}}